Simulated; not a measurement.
{"material": "P2₁2₁2₁ BaSiO₃(001) on I4/mmm Bi₂O₂Se(112)", "family": "junctions of semiconductors and insulators", "design": {"substrate": "Bi2O2Se", "film": "BaSiO3", "fit": 1}, "method": "One abrupt interface between two stoichiometric slabs in vacuum, at 0 K, with the film strained to the substrate. Indices are on the axes of each space group's standard setting. Each crystal was relaxed beforehand in r²SCAN+rVV10 in VASP. The learned potential PET-MAD ranked its faces and endings, and with D3 chose the arrangement, and but for magnetic metals and some other magnets set the film's thinning and inner displacements and each slab's far face, which DFT holds as they are. r²SCAN+rVV10 in our DFT code (PAW, 480 eV, dipole correction) relaxed up to 6 Å on each side of the interface, and the same atoms of each slab alone, for up to three pairs of endings. The values are those of the pair with the highest work of separation less the cost of its two cuts, which is the potential's less what the bare slabs gain in DFT. Band edges are those of the unstrained bulk crystals in HSE06, plus any spin–orbit shift, lined up by the atoms' potentials in each slab's middle, and followed to the interface along any field there. The spin–orbit shifts of Bi₂O₂Se are HSE06's own, on that build. They're how far the whole zone's edges move, against the mean potential, when the coupling is turned on. The spin–orbit shifts of BaSiO₃ are from r²SCAN in VASP.", "check_against_measurements": {"summary": "The valence offsets were compared with published measurements on 103 pairs, whatever face was measured, and the conduction offsets on 40, many of them derived from measured gaps. They were 0.91 and 0.93 eV off (root mean square). Half of the valence offsets were within 0.38 eV, but 19 missed by over 1 eV, and the worst by 3.9 eV. Sorted afterwards, those with a face that is said to be made neutral by a partly filled plane, or with a warning of a field, did no better than predicting no change, and those with a gap of over 6 eV were about 1.2 eV off. The work and the dipole are unchecked. About a fifth of the library was added after this comparison: most of its magnets, ordered alloys and semimetals, every crystal of over 24 atoms, and those with Pr, Nd or a noble gas.", "properties": {"valence offset": {"bar": "missed, with a mean error in a change of 0.92 eV, against a bar of 0.35 and 1.76 for predicting no change", "least_change_taken_as_resolved": "0.95 eV"}, "conduction offset": {"bar": "missed, with a mean error in a change of 0.70 eV, against a bar of 0.35 and 1.42 for predicting no change", "least_change_taken_as_resolved": "0.95 eV"}}}, "known_limit": "Our DFT code often warns that a k-mesh, which is shifted off Γ, lacks the crystal's symmetry. For 107 bulk crystals with that warning, the HSE06 gaps were within 0.1 eV of VASP's. Its effect on the slabs is untested.", "warnings": ["Nothing tests how far the two crystals would react in time, or whether this interface could be grown. Other faces, endings or oxygen contents can give very different values."], "caution": "Some of these results are doubtful; see the notes after them.", "substrate": {"formula": "Bi2O2Se", "space_group": "I4/mmm", "lattice_lengths_A": [3.884, 3.884, 12.224], "face": "(112)", "cells_in_the_ending": 1, "outer_planes_before_relaxing": "Bi, O₂Se at 0.7 Å, Bi at 1.5 Å, Bi at 2.5 Å", "on_the_relaxed_bare_face": "each element's outermost atom lies at a depth of 0.0 Å for Bi, 0.4 Å for O and 0.4 Å for Se", "hse06_gap_eV": 0.86, "r2scan_rvv10_gap_without_spin_orbit_coupling_eV": 0.85, "spin_orbit_coupling_included": true, "bare_ionisation_energy_eV": 5.27, "bare_electron_affinity_eV": 4.41}, "film": {"formula": "BaSiO3", "space_group": "P2_12_12_1", "lattice_lengths_A": [4.569, 5.577, 12.419], "face": "(001)", "cells_in_the_ending": 1, "outer_planes_before_relaxing": "O, Ba at 0.3 Å, SiO at 1.0 Å, O at 1.5 Å", "on_the_relaxed_bare_face": "each element's outermost atom lies at a depth of 0.0 Å for O, 0.3 Å for Ba and 1.1 Å for Si", "note": "The lattice lengths are the unstrained crystal's, and the bare levels the strained film's.", "hse06_gap_eV": 6.46, "r2scan_rvv10_gap_without_spin_orbit_coupling_eV": 5.34, "spin_orbit_coupling_included": true, "bare_ionisation_energy_eV": 6.23, "bare_electron_affinity_eV": -0.23}, "fit": "3 cells of BaSiO₃(001) on 2 of Bi₂O₂Se(112), with [010] along [1-10], in 73.6 Å² and 180 atoms; the film is strained by −1.5% and −2.2% in the plane and +1.8% along its normal", "values": {"valence_offset_eV": -2.21, "conduction_offset_eV": 3.39, "work_of_separation_J_per_m2": 0.85, "shortest_distance_across_A": 2.35, "interface_dipole_eV": -1.25, "alignment": "straddling (type I), with the lower conduction edge in Bi₂O₂Se and the higher valence edge in Bi₂O₂Se"}, "standard_errors": {}, "definitions": {"valence_offset_eV": "The film's valence edge less the substrate's.", "conduction_offset_eV": "The film's conduction edge less the substrate's.", "work_of_separation_J_per_m2": "The energy to part the interface into two relaxed slabs, with the film still strained.", "shortest_distance_across_A": "The shortest distance between an atom of the substrate and one of the film.", "interface_dipole_eV": "How far joining raises the film's levels against the substrate's, from where a common vacuum level puts them."}, "search": ["the learned potential PET-MAD, with D3's dispersion, relaxed 32 placings, and has a work of separation of 0.88 J/m² for this one", "Bi₂O₂Se ends, before relaxing and in one cell of its face, in Bi, O₂Se at 0.7 Å, Bi at 1.5 Å, Bi at 2.5 Å", "BaSiO₃ ends, before relaxing and in one cell of its face, in O, Ba at 0.3 Å, SiO at 1.0 Å, O at 1.5 Å", "BaSiO₃ is chiral, and the search may have laid it in either hand"], "other_endings": [], "bonding": "shortest distance across 2.35 Å (O–Bi, the film's atom first); contacts within 1.17 times their covalent radii and 0.7 Å of both atoms' shortest: O–Bi 4.1 per nm² at 2.35–2.49 Å, Ba–O 5.4 per nm² at 2.83–3.27 Å, Ba–Se 2.7 per nm² at 3.13–3.31 Å", "structure": {"cell_A": [[5.494, 0.0, 0.0], [0.0, 13.402, 0.0], [0.0, 0.0, 53.76]], "symbols": "Bi O O Se Bi Bi O O Se Bi Bi O O Se Bi Bi O O Se Bi Bi O O Se Bi Bi O O Se Bi Bi O O Se Bi Bi O O Se Bi Bi O O Se Bi Bi O O Se Bi Bi O O Se Bi Bi O O Se Bi Bi O O Se Bi Bi O O Se Bi Bi O O Se Bi Bi O O Se Bi Bi O O Se Bi Bi O O Se Bi O Ba O Si O O Si O Ba O O Ba O Si O O Si O Ba O O Ba O Si O O Si O Ba O O Ba O Si O O Si O Ba O O Ba O Si O O Si O Ba O O Ba O Si O O Si O Ba O O Ba O Si O O Si O Ba O O Ba O Si O O Si O Ba O O Ba O Si O O Si O Ba O", "substrate_atoms": 90, "positions_from_the_learned_potential_A": [[2.74, 0.8, 7.16], [4.05, 5.79, 7.49], [1.43, 5.79, 7.49], [5.49, 2.23, 7.52], [2.74, 4.15, 8.13], [5.49, 6.31, 9.08], [1.4, 4.52, 9.9], [4.09, 4.52, 9.9], [2.75, 1.18, 9.88], [0.0, 2.85, 10.58], [2.75, 5.12, 11.68], [4.12, 3.41, 12.41], [1.37, 3.41, 12.41], [5.49, 0.05, 12.41], [2.75, 1.69, 13.15], [5.49, 3.99, 14.18], [1.37, 2.28, 14.92], [4.12, 2.28, 14.92], [2.75, 5.63, 14.92], [5.49, 0.57, 15.65], [2.75, 2.87, 16.69], [4.12, 1.15, 17.42], [1.37, 1.15, 17.42], [5.49, 4.5, 17.42], [2.75, 6.14, 18.16], [5.49, 1.74, 19.19], [1.37, 0.03, 19.93], [4.12, 0.03, 19.93], [2.75, 3.38, 19.93], [5.49, 5.01, 20.66], [2.75, 0.61, 21.7], [4.12, 5.6, 22.43], [1.37, 5.6, 22.43], [5.49, 2.25, 22.43], [2.75, 3.86, 23.08], [0.01, 6.21, 24.19], [1.39, 4.47, 24.88], [4.12, 4.45, 24.89], [2.74, 1.17, 24.89], [0.02, 2.74, 25.66], [2.79, 4.89, 26.57], [4.12, 3.31, 27.39], [1.42, 3.3, 27.34], [0.01, 0.03, 27.31], [2.77, 1.64, 27.75], [2.74, 7.5, 7.16], [4.05, 12.49, 7.49], [1.43, 12.5, 7.49], [5.49, 8.93, 7.52], [2.74, 10.85, 8.13], [5.49, 13.01, 9.08], [1.4, 11.22, 9.9], [4.09, 11.22, 9.9], [2.75, 7.88, 9.88], [0.0, 9.56, 10.58], [2.75, 11.82, 11.68], [4.12, 10.11, 12.41], [1.37, 10.11, 12.41], [5.49, 6.76, 12.41], [2.75, 8.39, 13.15], [5.49, 10.69, 14.18], [1.37, 8.98, 14.92], [4.12, 8.98, 14.92], [2.75, 12.33, 14.92], [5.49, 7.27, 15.65], [2.75, 9.57, 16.69], [4.12, 7.85, 17.42], [1.37, 7.85, 17.42], [5.49, 11.2, 17.42], [2.75, 12.84, 18.16], [5.49, 8.44, 19.19], [1.37, 6.73, 19.93], [4.12, 6.73, 19.93], [2.75, 10.08, 19.93], [5.49, 11.72, 20.66], [2.75, 7.32, 21.7], [4.12, 12.3, 22.43], [1.37, 12.3, 22.43], [5.49, 8.95, 22.43], [2.75, 10.66, 23.26], [5.49, 12.84, 24.3], [1.38, 11.19, 25.03], [4.11, 11.19, 25.05], [2.74, 7.8, 24.81], [0.02, 9.53, 25.71], [2.75, 11.49, 27.17], [4.13, 9.84, 27.56], [1.44, 9.79, 27.46], [5.49, 6.67, 27.3], [2.84, 8.0, 27.59], [3.73, 4.72, 46.6], [5.27, 6.89, 46.31], [1.08, 4.73, 45.73], [2.63, 4.42, 45.5], [2.69, 7.26, 45.11], [3.07, 5.02, 43.98], [3.21, 6.64, 43.66], [4.77, 6.94, 43.5], [0.54, 4.65, 42.77], [2.24, 6.97, 42.42], [4.96, 4.81, 40.36], [3.29, 7.06, 40.03], [2.01, 4.75, 39.39], [0.47, 5.09, 39.15], [0.38, 6.71, 38.78], [5.47, 4.47, 37.68], [5.38, 7.33, 37.31], [3.83, 7.04, 37.07], [2.56, 4.85, 36.44], [0.89, 7.01, 36.11], [3.56, 4.78, 34.0], [5.25, 6.91, 33.68], [0.99, 4.72, 33.09], [2.53, 4.44, 32.83], [2.67, 7.28, 32.42], [2.96, 5.01, 31.32], [3.19, 6.62, 30.98], [4.76, 6.87, 30.83], [0.45, 4.59, 29.84], [2.22, 7.0, 29.76], [3.73, 0.25, 46.6], [5.27, 2.42, 46.31], [1.08, 0.26, 45.73], [2.63, 13.36, 45.5], [2.69, 2.79, 45.11], [3.07, 0.55, 43.98], [3.21, 2.17, 43.66], [4.77, 2.48, 43.5], [0.54, 0.19, 42.77], [2.24, 2.5, 42.42], [4.96, 0.35, 40.36], [3.29, 2.6, 40.03], [2.01, 0.29, 39.39], [0.47, 0.62, 39.15], [0.38, 2.24, 38.78], [5.47, 0.01, 37.68], [5.38, 2.86, 37.31], [3.83, 2.57, 37.07], [2.56, 0.39, 36.44], [0.89, 2.54, 36.11], [3.63, 0.12, 34.05], [5.26, 2.47, 33.76], [1.07, 0.28, 33.13], [2.6, 13.31, 32.87], [2.66, 2.8, 32.52], [3.15, 0.57, 31.44], [3.24, 2.19, 31.1], [4.78, 2.51, 30.91], [0.47, 0.14, 30.4], [2.24, 2.46, 29.87], [3.73, 9.19, 46.6], [5.27, 11.36, 46.31], [1.08, 9.19, 45.73], [2.63, 8.89, 45.5], [2.69, 11.72, 45.11], [3.07, 9.49, 43.98], [3.21, 11.11, 43.66], [4.77, 11.41, 43.5], [0.54, 9.12, 42.77], [2.24, 11.43, 42.42], [4.96, 9.28, 40.36], [3.29, 11.53, 40.03], [2.01, 9.22, 39.39], [0.47, 9.55, 39.15], [0.38, 11.17, 38.78], [5.47, 8.94, 37.68], [5.38, 11.79, 37.31], [3.83, 11.51, 37.07], [2.56, 9.32, 36.44], [0.89, 11.48, 36.11], [3.47, 9.27, 33.93], [5.26, 11.32, 33.74], [0.94, 9.17, 32.88], [2.5, 8.9, 32.71], [2.55, 11.73, 32.35], [2.97, 9.51, 31.21], [3.19, 11.14, 30.92], [4.77, 11.38, 30.93], [0.33, 9.12, 29.97], [2.35, 11.57, 29.62]], "relaxed_positions_A": [[2.74, 0.8, 7.16], [4.05, 5.79, 7.49], [1.43, 5.79, 7.49], [5.49, 2.23, 7.52], [2.74, 4.15, 8.13], [5.49, 6.31, 9.08], [1.4, 4.52, 9.9], [4.09, 4.52, 9.9], [2.75, 1.18, 9.88], [0.0, 2.85, 10.58], [2.75, 5.12, 11.68], [4.12, 3.41, 12.41], [1.37, 3.41, 12.41], [5.49, 0.05, 12.41], [2.75, 1.69, 13.15], [5.49, 3.99, 14.18], [1.37, 2.28, 14.92], [4.12, 2.28, 14.92], [2.75, 5.63, 14.92], [5.49, 0.57, 15.65], [2.75, 2.87, 16.69], [4.12, 1.15, 17.42], [1.37, 1.15, 17.42], [5.49, 4.5, 17.42], [2.75, 6.14, 18.16], [5.49, 1.74, 19.19], [1.37, 0.03, 19.93], [4.12, 0.03, 19.93], [2.75, 3.38, 19.93], [5.49, 5.01, 20.66], [2.75, 0.61, 21.7], [4.12, 5.6, 22.43], [1.37, 5.6, 22.43], [5.49, 2.25, 22.43], [2.75, 3.88, 23.09], [0.01, 6.21, 24.19], [1.39, 4.48, 24.9], [4.12, 4.46, 24.9], [2.74, 1.17, 24.91], [0.03, 2.75, 25.67], [2.79, 4.89, 26.59], [4.12, 3.31, 27.41], [1.43, 3.3, 27.34], [0.01, 0.03, 27.32], [2.77, 1.64, 27.76], [2.74, 7.5, 7.16], [4.05, 12.49, 7.49], [1.43, 12.5, 7.49], [5.49, 8.93, 7.52], [2.74, 10.85, 8.13], [5.49, 13.01, 9.08], [1.4, 11.22, 9.9], [4.09, 11.22, 9.9], [2.75, 7.88, 9.88], [0.0, 9.56, 10.58], [2.75, 11.82, 11.68], [4.12, 10.11, 12.41], [1.37, 10.11, 12.41], [5.49, 6.76, 12.41], [2.75, 8.39, 13.15], [5.49, 10.69, 14.18], [1.37, 8.98, 14.92], [4.12, 8.98, 14.92], [2.75, 12.33, 14.92], [5.49, 7.27, 15.65], [2.75, 9.57, 16.69], [4.12, 7.85, 17.42], [1.37, 7.85, 17.42], [5.49, 11.2, 17.42], [2.75, 12.84, 18.16], [5.49, 8.44, 19.19], [1.37, 6.73, 19.93], [4.12, 6.73, 19.93], [2.75, 10.08, 19.93], [5.49, 11.72, 20.66], [2.75, 7.32, 21.7], [4.12, 12.3, 22.43], [1.37, 12.3, 22.43], [5.49, 8.95, 22.43], [2.75, 10.67, 23.26], [5.49, 12.84, 24.3], [1.38, 11.2, 25.04], [4.11, 11.2, 25.04], [2.74, 7.8, 24.82], [0.01, 9.54, 25.71], [2.73, 11.5, 27.18], [4.13, 9.84, 27.56], [1.43, 9.8, 27.46], [5.48, 6.69, 27.29], [2.84, 8.01, 27.6], [3.73, 4.73, 46.59], [5.27, 6.9, 46.3], [1.08, 4.74, 45.72], [2.63, 4.43, 45.49], [2.69, 7.27, 45.1], [3.07, 5.03, 43.97], [3.2, 6.65, 43.65], [4.77, 6.95, 43.49], [0.53, 4.67, 42.76], [2.24, 6.98, 42.41], [4.96, 4.83, 40.35], [3.28, 7.08, 40.02], [2.01, 4.77, 39.38], [0.47, 5.1, 39.14], [0.38, 6.72, 38.76], [5.47, 4.49, 37.67], [5.38, 7.34, 37.3], [3.83, 7.05, 37.06], [2.56, 4.86, 36.43], [0.89, 7.02, 36.09], [3.59, 4.76, 34.01], [5.24, 6.91, 33.67], [1.0, 4.72, 33.2], [2.53, 4.43, 32.86], [2.66, 7.28, 32.43], [2.92, 5.0, 31.34], [3.17, 6.61, 30.99], [4.74, 6.85, 30.84], [0.44, 4.58, 29.81], [2.2, 6.97, 29.77], [3.73, 0.26, 46.59], [5.27, 2.44, 46.3], [1.08, 0.27, 45.72], [2.63, 13.37, 45.49], [2.69, 2.8, 45.1], [3.07, 0.57, 43.97], [3.2, 2.19, 43.65], [4.77, 2.49, 43.49], [0.53, 0.2, 42.76], [2.24, 2.51, 42.41], [4.96, 0.36, 40.35], [3.28, 2.61, 40.02], [2.01, 0.3, 39.38], [0.47, 0.63, 39.14], [0.38, 2.25, 38.76], [5.47, 0.02, 37.67], [5.38, 2.87, 37.3], [3.83, 2.58, 37.06], [2.56, 0.4, 36.43], [0.89, 2.55, 36.09], [3.63, 0.11, 34.05], [5.25, 2.47, 33.76], [1.06, 0.28, 33.15], [2.59, 13.31, 32.87], [2.65, 2.8, 32.54], [3.13, 0.58, 31.44], [3.22, 2.2, 31.11], [4.77, 2.52, 30.92], [0.46, 0.15, 30.41], [2.22, 2.47, 29.89], [3.73, 9.2, 46.59], [5.27, 11.37, 46.3], [1.08, 9.2, 45.72], [2.63, 8.9, 45.49], [2.69, 11.74, 45.1], [3.07, 9.5, 43.97], [3.2, 11.12, 43.65], [4.77, 11.42, 43.49], [0.53, 9.13, 42.76], [2.24, 11.45, 42.41], [4.96, 9.29, 40.35], [3.28, 11.54, 40.02], [2.01, 9.23, 39.38], [0.47, 9.57, 39.14], [0.38, 11.19, 38.76], [5.47, 8.95, 37.67], [5.38, 11.8, 37.3], [3.83, 11.52, 37.06], [2.56, 9.33, 36.43], [0.89, 11.49, 36.09], [3.46, 9.28, 33.92], [5.25, 11.32, 33.73], [0.93, 9.17, 32.88], [2.49, 8.91, 32.71], [2.54, 11.73, 32.34], [2.95, 9.51, 31.2], [3.18, 11.13, 30.92], [4.77, 11.37, 30.93], [0.32, 9.11, 29.97], [2.36, 11.58, 29.61]], "largest_force_eV_per_A": 0.02}, "notes_on_the_results": {"warnings": ["The comparison with measurements had no search of the whole zone, and took every spin–orbit shift from r²SCAN, so it doesn't test how the edges of Bi₂O₂Se are found here."]}, "run_times": ["structure search with the learned potential PET-MAD and D3 (180 atoms): 501 s on 16 vCPUs (AMD EPYC).", "r²SCAN+rVV10 potentials and edges of a bulk crystal in our DFT code, 2 runs (5 to 20 atoms): 5 to 14 s each on 16 vCPUs (AMD EPYC).", "HSE06 band edges of a bulk crystal in our DFT code, 2 runs (5 to 20 atoms): 6 to 12 s each on 16 vCPUs (AMD EPYC).", "r²SCAN+rVV10 relaxation of a slab in our DFT code, 3 runs (90 to 180 atoms): 64 to 774 s each on 16 vCPUs (AMD EPYC).", "r²SCAN+rVV10 single point of a slab in our DFT code, 3 runs (90 to 180 atoms): 42 to 199 s each on 16 vCPUs (AMD EPYC).", "HSE06 band edges of Bi₂O₂Se, at listed points and over the zone, in our DFT code (5 atoms): 14 s on 16 vCPUs (AMD EPYC).", "HSE06 band edges of Bi₂O₂Se over the zone, without and with spin–orbit coupling, each started from r²SCAN, in our DFT code (5 atoms): 34 s on 16 vCPUs (Intel Xeon).", "HSE06 band edges of BaSiO₃, at listed points and over the zone, in our DFT code (20 atoms): 25 s on 16 vCPUs (Intel Xeon)."]}